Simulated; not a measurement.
{"material": "Fm-3m Ir(111) on P-3m1 SrMg₂Bi₂(0001)", "family": "metals on semiconductors and insulators", "design": {"substrate": "SrMg2Bi2", "film": "Ir", "fit": 1}, "method": "One abrupt interface between two stoichiometric slabs in vacuum, at 0 K, with the film strained to the substrate. Indices are on the axes of each space group's standard setting. Each crystal was relaxed beforehand in r²SCAN+rVV10 in VASP. The learned potential PET-MAD ranked its faces and endings, and with D3 chose the arrangement, and but for magnetic metals and some other magnets set the film's thinning and inner displacements and each slab's far face, which DFT holds as they are. r²SCAN+rVV10 in our DFT code (PAW, 480 eV, dipole correction) relaxed up to 6 Å on each side of the interface, and the same atoms of each slab alone, for up to three pairs of endings. The values are those of the pair with the highest work of separation less the cost of its two cuts, which is the potential's less what the bare slabs gain in DFT. Band edges are those of the unstrained bulk crystals in HSE06, plus any spin–orbit shift, lined up by the atoms' potentials in each slab's middle, and followed to the interface along any field there. The spin–orbit shifts of SrMg₂Bi₂ are HSE06's own, on that build. They're how far the whole zone's edges move, against the mean potential, when the coupling is turned on.", "check_against_measurements": {"summary": "The barriers were compared with published measurements on 249 pairs, whatever face was measured and with a pair's two barriers related by its measured gap, and were 0.45 eV off for electrons and 0.53 for holes (root mean square), with the largest misses on wide gaps. Their differences between two substrates under one metal beat predicting none, though for electrons only narrowly without the gaps of over 5 eV, but those between two metals on one substrate didn't: they were 0.44 eV off against 0.38, though 70% of those measured at 0.2 eV or more had the right sign. The works were compared with those of 62 pairs, mostly from liquid drops on ceramics or glass and then raised by 28% (the median by which the solid metals' calculated surface energies exceed their liquids' measured surface tensions), and were 0.76 J/m² too high on average, most of all on nitrides, SiC and diamond, and their differences were worse than predicting none (1.04 against 0.54 J/m²). The dipole is unchecked. Where two metals' barriers were calculated to differ by 0.65 eV or more, the measured difference was typically a third of that, so a ranking of metals is the calculation's, and may not hold in real contacts. The 25 electron barriers that were calculated at 0.6 eV or less, with 1.5 eV or more for holes, were 0.5 eV too low on average. About a fifth of the library was added after this comparison: most of its magnets, ordered alloys and semimetals, every crystal of over 24 atoms, and those with Pr, Nd or a noble gas. Eleven electron barriers with those metals, seven of them Cr's, were then 0.77 eV off, or 0.43 without Cr on BN, which was 2.2 eV too low. Three more were stopped unfinished.", "properties": {"electron barrier": {"bar": "missed, with an error in a change of substrate of 0.63 eV, against a bar of 0.40 and 1.31 for predicting no change", "least_change_taken_as_resolved": "0.65 eV"}, "hole barrier": {"bar": "missed, with an error in a change of substrate of 0.80 eV, against a bar of 0.40 and 1.71 for predicting no change", "least_change_taken_as_resolved": "0.8 eV"}}, "failed": {"a barrier's change between two metals on one substrate": "an error of 0.44 eV, against a bar of 0.40 and 0.38 for predicting no change", "work of separation": "an error in a change of 1.04 J/m², against a bar of 0.45 and 0.54 for predicting no change"}}, "known_limit": "Against measurements of liquid metals on crystals with a gap, this method's works of separation did worse than predicting no change. They are those of ideal, clean faces, and can be many times the measured ones, above all on diamond, SiC and nitrides.", "warnings": ["Nothing tests how far the two crystals would react in time, or whether this interface could be grown. Other faces, endings or oxygen contents can give very different values."], "caution": "Some of these results are doubtful; see the notes after them.", "substrate": {"formula": "SrMg2Bi2", "space_group": "P-3m1", "lattice_lengths_A": [4.796, 4.796, 7.939], "face": "(0001)", "cells_in_the_ending": 1, "outer_planes_before_relaxing": "Mg, Bi at 1.0 Å, Sr at 3.0 Å", "on_the_relaxed_bare_face": "each element's outermost atom lies at a depth of 0.0 Å for Mg, 0.6 Å for Bi and 2.7 Å for Sr", "hse06_gap_eV": 0.48, "r2scan_rvv10_gap_without_spin_orbit_coupling_eV": 1.14, "spin_orbit_coupling_included": true, "bare_ionisation_energy_eV": 3.39, "bare_electron_affinity_eV": 2.91}, "film": {"formula": "Ir", "space_group": "Fm-3m", "lattice_lengths_A": [3.833, 3.833, 3.833], "face": "(111)", "cells_in_the_ending": 1, "outer_planes_before_relaxing": "Ir, Ir at 2.2 Å", "note": "The lattice lengths are the unstrained crystal's, and the bare levels the strained film's.", "bare_work_function_eV": 5.58}, "fit": "3 cells of Ir(111) on 1 of SrMg₂Bi₂(0001), with [11-2] along [11-20], in 19.9 Å² and 33 atoms; the film is strained by +2.2% and +2.2% in the plane and −0.9% along its normal", "values": {"electron_barrier_eV": 0.15, "hole_barrier_eV": 0.34, "work_of_separation_J_per_m2": 2.24, "shortest_distance_across_A": 2.66, "interface_dipole_eV": 2.53}, "standard_errors": {}, "definitions": {"electron_barrier_eV": "The substrate's conduction edge less the Fermi level.", "hole_barrier_eV": "The Fermi level less the substrate's valence edge.", "work_of_separation_J_per_m2": "The energy to part the interface into two relaxed slabs, with the film still strained.", "shortest_distance_across_A": "The shortest distance between an atom of the substrate and one of the film.", "interface_dipole_eV": "How far joining raises the film's levels against the substrate's, from where a common vacuum level puts them."}, "search": ["the learned potential PET-MAD, with D3's dispersion, relaxed 32 placings, and has a work of separation of 2.20 J/m² for this one", "SrMg₂Bi₂ ends, before relaxing and in one cell of its face, in Mg, Bi at 1.0 Å, Sr at 3.0 Å"], "other_endings": [], "bonding": "shortest distance across 2.66 Å (Ir–Mg, the film's atom first); contacts within 1.17 times their covalent radii and 0.7 Å of both atoms' shortest: Ir–Mg 15.1 per nm² at 2.66–2.67 Å, Ir–Bi 15.1 per nm² at 3.04–3.08 Å", "structure": {"cell_A": [[4.796, 0.0, 0.0], [-2.398, 4.153, 0.0], [0.0, 0.0, 48.0]], "symbols": "Mg Bi Sr Bi Mg Mg Bi Sr Bi Mg Mg Bi Sr Bi Mg Ir Ir Ir Ir Ir Ir Ir Ir Ir Ir Ir Ir Ir Ir Ir Ir Ir Ir", "substrate_atoms": 15, "positions_from_the_learned_potential_A": [[2.4, 1.39, 6.89], [-0.0, 2.77, 7.46], [0.0, 0.0, 9.59], [2.4, 1.38, 11.62], [-0.0, 2.77, 12.58], [2.4, 1.38, 14.57], [-0.0, 2.77, 15.53], [0.0, 0.0, 17.55], [2.4, 1.38, 19.56], [-0.0, 2.77, 20.52], [2.4, 1.38, 22.51], [-0.0, 2.77, 23.47], [-2.4, 4.15, 25.47], [2.4, 1.38, 27.58], [0.01, 2.77, 28.13], [4.0, 1.38, 41.11], [-2.4, 4.15, 38.98], [0.8, 1.38, 36.8], [-0.8, 1.39, 34.57], [2.4, 4.15, 32.41], [0.83, 1.34, 30.24], [1.6, 2.76, 41.11], [2.4, 1.38, 38.98], [3.2, 2.77, 36.8], [1.59, 2.76, 34.57], [2.4, 1.38, 32.44], [3.15, 2.76, 30.24], [-0.8, 4.15, 41.11], [0.0, 2.77, 38.98], [0.8, 4.15, 36.8], [-0.8, 4.14, 34.57], [-0.0, 2.76, 32.37], [3.22, 0.04, 30.24]], "relaxed_positions_A": [[2.4, 1.39, 6.89], [-0.0, 2.77, 7.46], [0.0, 0.0, 9.59], [2.4, 1.38, 11.62], [0.0, 2.77, 12.58], [2.4, 1.38, 14.57], [0.0, 2.77, 15.53], [0.0, 0.0, 17.55], [2.4, 1.38, 19.56], [0.0, 2.77, 20.52], [2.4, 1.38, 22.51], [0.0, 2.77, 23.47], [-2.4, 4.16, 25.48], [2.4, 1.4, 27.58], [0.0, 2.78, 28.16], [4.0, 1.37, 41.06], [-2.39, 4.14, 38.93], [0.8, 1.37, 36.75], [-0.8, 1.38, 34.55], [2.4, 4.14, 32.38], [0.84, 1.28, 30.2], [1.6, 2.75, 41.06], [2.4, 1.37, 38.93], [3.2, 2.76, 36.75], [1.6, 2.76, 34.55], [2.39, 1.36, 32.42], [3.11, 2.74, 30.2], [-0.8, 4.14, 41.06], [0.0, 2.76, 38.93], [0.8, 4.14, 36.75], [-0.79, 4.13, 34.55], [0.0, 2.75, 32.34], [3.25, 0.07, 30.22]], "largest_force_eV_per_A": 0.032}, "notes_on_the_results": {"warnings": ["The comparison with measurements had no search of the whole zone, and took every spin–orbit shift from r²SCAN, so it doesn't test how the edges of SrMg₂Bi₂ are found here."]}, "run_times": ["structure search with the learned potential PET-MAD and D3 (33 atoms): 64 s on 16 vCPUs (AMD EPYC).", "r²SCAN+rVV10 potentials and edges of a bulk crystal in our DFT code (5 atoms): 5 s on 16 vCPUs (AMD EPYC).", "HSE06 band edges of a bulk crystal in our DFT code (5 atoms): 10 s on 16 vCPUs (AMD EPYC).", "r²SCAN+rVV10 relaxation of a slab in our DFT code, 3 runs (15 to 33 atoms): 20 to 108 s each on 16 vCPUs (AMD EPYC, Intel Xeon).", "r²SCAN+rVV10 single point of a slab in our DFT code, 3 runs (15 to 33 atoms): 13 to 95 s each on 16 vCPUs (AMD EPYC, Intel Xeon).", "HSE06 band edges of SrMg₂Bi₂, at listed points and over the zone, in our DFT code (5 atoms): 22 s on 16 vCPUs (Intel Xeon).", "HSE06 band edges of SrMg₂Bi₂ over the zone, without and with spin–orbit coupling, each started from r²SCAN, in our DFT code (5 atoms): 219 s on 16 vCPUs (Intel Xeon)."]}